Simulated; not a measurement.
{"series": "Ordered monolayers: R–COOH → RCOO* + ½ H₂; bare Ti(0001); 3.37 molecules per nm²", "what_changes": "the tail", "about": "These values are gathered from the members' own records, and the series may have further members that aren't given here. A pair of members is compared in the methods that have both. The methods disagree on it if two put it in opposite orders, each by more than any stated margin, and it's otherwise too close to tell if one is within that margin. Signs are counted likewise. A percentage is null where the mean size is within the margin. Agreement between methods doesn't show that they're right.", "quantities": [{"quantity": "the energy of the equation, per molecule, in eV", "methods_and_checks": ["Plane-wave PAW DFT in VASP 6.6.1, at 0 K with no vibrations. rev-vdW-DF2 relaxed the structures, and r²SCAN+rVV10, optB88-vdW and BEEF-vdW are single points on those. These calculations missed our marks against measured monolayers, as their changes of work function are off by 69 to 87%, mostly too negative, and their energies are unchecked. A second, harder search of 55 random layers found a packing over 0.1 eV lower for 3 of them, by up to 0.3 eV (16%). It moved their changes of work function, which depend strongly on the packing, by about 0.14 eV (12%) on average, and by up to 1.6 eV."], "members": [{"member": "R = phenyl", "note": "A carboxylate has bent over, and binds through its carbon too, with two single C–O bonds. Its dipole is unlike the upright form's. A ring has leant over, and binds the metal through its own carbons, so its values are unlike an upright layer's, which in BEEF-vdW is often the lower. A run with spin in rev-vdW-DF2, on the relaxations' k-points, kept 4.6 μB a cell, which the values leave out.", "rev-vdW-DF2": -5.51, "r²SCAN+rVV10": -6.1, "optB88-vdW": -5.59, "BEEF-vdW": -4.51}, {"member": "R = 1H,1H,2H,2H-perfluorodecyl", "note": "A carboxylate has bent over, and binds through its carbon too, with two single C–O bonds. Its dipole is unlike the upright form's. A run with spin in rev-vdW-DF2, on the relaxations' k-points, kept 2.7 μB a cell, which the values leave out.", "rev-vdW-DF2": -5.61, "r²SCAN+rVV10": -6.29, "optB88-vdW": -6.19, "BEEF-vdW": -5.26}], "agreement": {"margin": 0.1, "all methods": {"on_each_member's_sign": {"agree": 2, "disagree": 0}, "on_each_pair's_order": {"agree": 0, "disagree": 0, "too_close_to_tell": 1}}, "r²SCAN+rVV10 against rev-vdW-DF2": {"on_each_member's_sign": {"agree": 2, "disagree": 0}, "on_each_pair's_order": {"agree": 0, "disagree": 0, "too_close_to_tell": 1}, "mean_difference": -0.635, "mean_absolute_difference_as_percent_of_the_mean_size": 11.4, "mean_absolute_difference_in_changes_between_members_as_percent_of_their_mean_size": 90.0}, "optB88-vdW against rev-vdW-DF2": {"on_each_member's_sign": {"agree": 2, "disagree": 0}, "on_each_pair's_order": {"agree": 0, "disagree": 0, "too_close_to_tell": 1}, "mean_difference": -0.33, "mean_absolute_difference_as_percent_of_the_mean_size": 5.9, "mean_absolute_difference_in_changes_between_members_as_percent_of_their_mean_size": 500.0}, "BEEF-vdW against rev-vdW-DF2": {"on_each_member's_sign": {"agree": 2, "disagree": 0}, "on_each_pair's_order": {"agree": 0, "disagree": 0, "too_close_to_tell": 1}, "mean_difference": 0.675, "mean_absolute_difference_as_percent_of_the_mean_size": 12.1, "mean_absolute_difference_in_changes_between_members_as_percent_of_their_mean_size": 650.0}}}, {"quantity": "the change of work function, in eV", "methods_and_checks": ["Plane-wave PAW DFT in VASP 6.6.1, at 0 K with no vibrations. rev-vdW-DF2 relaxed the structures, and r²SCAN+rVV10, optB88-vdW and BEEF-vdW are single points on those. These calculations missed our marks against measured monolayers, as their changes of work function are off by 69 to 87%, mostly too negative, and their energies are unchecked. A second, harder search of 55 random layers found a packing over 0.1 eV lower for 3 of them, by up to 0.3 eV (16%). It moved their changes of work function, which depend strongly on the packing, by about 0.14 eV (12%) on average, and by up to 1.6 eV."], "members": [{"member": "R = phenyl", "note": "A carboxylate has bent over, and binds through its carbon too, with two single C–O bonds. Its dipole is unlike the upright form's. A ring has leant over, and binds the metal through its own carbons, so its values are unlike an upright layer's, which in BEEF-vdW is often the lower. A run with spin in rev-vdW-DF2, on the relaxations' k-points, kept 4.6 μB a cell, which the values leave out.", "rev-vdW-DF2": -1.28, "r²SCAN+rVV10": -1.53, "optB88-vdW": -1.22, "BEEF-vdW": -1.12}, {"member": "R = 1H,1H,2H,2H-perfluorodecyl", "note": "A carboxylate has bent over, and binds through its carbon too, with two single C–O bonds. Its dipole is unlike the upright form's. A run with spin in rev-vdW-DF2, on the relaxations' k-points, kept 2.7 μB a cell, which the values leave out.", "rev-vdW-DF2": 0.3, "r²SCAN+rVV10": 0.04, "optB88-vdW": 0.37, "BEEF-vdW": 0.44}], "agreement": {"margin": 0.3, "all methods": {"on_each_member's_sign": {"agree": 1, "disagree": 0, "too_close_to_tell": 1}, "on_each_pair's_order": {"agree": 1, "disagree": 0}}, "r²SCAN+rVV10 against rev-vdW-DF2": {"on_each_member's_sign": {"agree": 1, "disagree": 0, "too_close_to_tell": 1}, "on_each_pair's_order": {"agree": 1, "disagree": 0}, "mean_difference": -0.255, "mean_absolute_difference_as_percent_of_the_mean_size": 32.3, "mean_absolute_difference_in_changes_between_members_as_percent_of_their_mean_size": 0.6}, "optB88-vdW against rev-vdW-DF2": {"on_each_member's_sign": {"agree": 1, "disagree": 0, "too_close_to_tell": 1}, "on_each_pair's_order": {"agree": 1, "disagree": 0}, "mean_difference": 0.065, "mean_absolute_difference_as_percent_of_the_mean_size": 8.2, "mean_absolute_difference_in_changes_between_members_as_percent_of_their_mean_size": 0.6}, "BEEF-vdW against rev-vdW-DF2": {"on_each_member's_sign": {"agree": 1, "disagree": 0, "too_close_to_tell": 1}, "on_each_pair's_order": {"agree": 1, "disagree": 0}, "mean_difference": 0.15, "mean_absolute_difference_as_percent_of_the_mean_size": 19.0, "mean_absolute_difference_in_changes_between_members_as_percent_of_their_mean_size": 1.3}}}]}